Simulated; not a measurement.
{"formula": "SrSnSi3O9", "space_group": "P-6c2", "property": "elastic stiffness", "method": {"name": "r²SCAN, from the stresses under strains of about 1% with the atoms relaxed, at 0 K", "program": "dft", "known_error": "In our tests of r²SCAN on semiconductors and insulators without moments, the bulk modulus was typically 6% from the measured one (167 crystals), and the shear modulus 4%, mostly too high (57)."}, "notes": ["The constants are the independent ones, in Voigt's notation, with x along a and y in the plane of a and b.", "The first three moduli are a polycrystal's, as Hill's means of Reuss's and Voigt's bounds, and they give the sound speeds and the Debye temperature. The hydrostatic bulk modulus is a single crystal's, in the limit of zero pressure. The minimum conductivity is Cahill's estimate of what vibrations alone would carry in the same solid fully disordered, at high temperature, and isn't the crystal's.", "An elastically stable crystal can still have unstable vibrations.", "The values leave out spin–orbit coupling.", "The remaining notes are on the crystal's structure and ground state.", "The gap in r²SCAN is typically 20 to 30% too narrow, by our tests."], "values": {"bulk_modulus_GPa": 119, "shear_modulus_GPa": 55.1, "young_modulus_GPa": 143, "poisson_ratio": 0.3, "elastically_stable": true, "elastic_constants_GPa": {"C11": 184, "C12": 72.2, "C13": 87.8, "C33": 219, "C44": 53.8}, "density_g_per_cm3": 3.85, "hydrostatic_bulk_modulus_GPa": 118, "bulk_modulus_bounds_GPa": [118, 120], "shear_modulus_bounds_GPa": [55.0, 55.2], "universal_anisotropy_index": 0.03, "bulk_over_shear_modulus": 2.17, "young_moduli_along_x_y_z_GPa": [139, 139, 159], "linear_compressibilities_along_x_y_z_per_TPa": [3.23, 3.23, 1.98], "longitudinal_sound_speed_km_per_s": 7.08, "transverse_sound_speed_km_per_s": 3.78, "mean_sound_speed_km_per_s": 4.23, "debye_temperature_K": 530, "minimum_lattice_thermal_conductivity_W_per_m_K": 1.4}, "structure": {"cell": {"a": 6.614, "c": 9.902}, "sites": [["Sr", "2a", 0, 0, 0], ["Sn", "2c", "1/3", "2/3", 0], ["Si", "6k", 0.4379, 0.0497, 0.25], ["O", "6k", 0.4157, 0.2852, 0.25], ["O", "12l", 0.0873, 0.3969, 0.1135]], "relaxed_in": "r²SCAN", "starting_structure": "a guess, made by putting other elements into another crystal's structure, and relaxing or resizing it with learned potentials"}, "ground_state": {"method": "r²SCAN", "program": "dft", "energy_above_hull_meV_per_atom": 0, "magnetic_order": "none"}, "run_times": {"this_property": ["r²SCAN relaxation in a fixed cell for the elastic constants, 5 runs (28 atoms, 75 k-points): from 12 s (2 steps) to 40 s (5 steps) on 16 vCPUs (AMD EPYC), summing to 2.1 min."]}}